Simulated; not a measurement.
{"formula": "Fr2Sb3", "space_group": "Fmmm", "property": "effective masses", "method": {"name": "r²SCAN+rVV10 without spin–orbit coupling or phonons, as the bare bands' conductivity masses, averaged over each edge's carriers at 300 K", "program": "The DFT code and BoltzTraP2 26.3.1", "known_error": "In our tests against HSE06 with spin–orbit coupling, r²SCAN's mean masses were 8% off for the electrons of 12 semiconductors and 13% off for the holes of nine, which were mostly too light."}, "notes": ["A carrier's mass is the harmonic mean over directions.", "The distance to the next band is the least at one k-point, among the states within 0.1 eV of the edge.", "Coordinates of k are in the reciprocal axes of the conventional cell.", "The remaining notes are on the crystal's structure and ground state.", "Nearly all the compounds of Fr from which the hull is built are copies of like elements' compounds, so a missing competing phase is likelier than usual."], "caution": "The crystal's structure or ground state is in some doubt; see the notes after the results.", "structure": {"cell": {"a": 10.039, "b": 11.628, "c": 16.897}, "sites": [["Fr", "8f", 0.25, 0.25, 0.25], ["Fr", "8h", 0, 0.2436, 0], ["Sb", "8i", 0, 0, 0.3353], ["Sb", "16n", 0.2393, 0, 0.4179]], "relaxed_in": "r²SCAN+rVV10", "starting_structure": "a guess, made by putting other elements into another crystal's structure, with its cell estimated from like compounds, by learned potentials and a fit to DFT's volumes"}, "values": {"electron_mass_mₑ": 2.0, "electron_masses_by_direction_mₑ": {"along b": 1.8, "along a": 2.0, "along c": 2.2}, "electron_density_of_states_mass_mₑ": 2.8, "effective_density_of_conduction_states_at_300_K_per_cm3": 1.2e+20, "conduction_bottom_at": "zone-boundary point k = (1, 0, 0)", "distance_to_the_next_conduction_band_eV": 0.0, "hole_mass_mₑ": 0.57, "hole_masses_by_direction_mₑ": {"along b": 0.32, "along c": 0.76, "along a": 1.2}, "hole_density_of_states_mass_mₑ": 0.62, "effective_density_of_valence_states_at_300_K_per_cm3": 1.2e+19, "valence_top_at": "zone-boundary point k = (0, 1, 0)", "distance_to_the_next_valence_band_eV": 0.58}, "ground_state": {"method": "r²SCAN+rVV10", "program": "dft", "energy_above_hull_meV_per_atom": 18, "magnetic_order": "none"}, "notes_on_the_results": {"notes": ["The remaining notes are on the crystal's structure and ground state.", "In r²SCAN+rVV10, a gap as narrow as this crystal's is often half the real one, or less."]}, "run_times": {"this_property": ["r²SCAN+rVV10 single point with band energies, 6 runs (10 atoms, 45 k-points): from 22 s (bands at 31 k-points) to 1.8 min (bands at 320 k-points) on 16 vCPUs, summing to 6.3 min.", "r²SCAN+rVV10 single point with band energies (10 atoms, 45 k-points, bands at 1 k-point): 69 s on 4 vCPUs (Intel Xeon).", "BoltzTraP2, band interpolation and Boltzmann transport (10 atoms, 5 bands, 589 irreducible k-points): 19 s on 4 vCPUs (AMD EPYC).", "Together these used 1.8 vCPU-hours."]}}